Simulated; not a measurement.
{"series": "Adsorption of Hacac on rutile TiO₂(110)", "what_changes": "how the surface is ended", "about": "These values are gathered from the members' own records, and the series may have further members that aren't given here. A pair of members is compared in the methods that have both. The methods disagree on it if two put it in opposite orders, each by more than any stated margin, and it's otherwise too close to tell if one is within that margin. Signs are counted likewise. A percentage is null where the mean size is within the margin. Agreement between methods doesn't show that they're right.", "quantities": [{"quantity": "adsorption energy, in eV", "methods_and_checks": ["Plane-wave PAW DFT, with one adsorbate in a periodic slab's cell. A learned potential proposed the poses, r²SCAN+rVV10 relaxed the best, and the other functionals took its lowest structure, which they relaxed again on metals and left as it was elsewhere, so another form may be lower in them. Each value is for the lowest structure found in which the adsorbate stays whole, counted from the clean slab and the free adsorbate, and is negative for binding. A member that reacted in every start, or in effect in its lowest structure, is missing. Reactions weren't searched for and no barrier was calculated, so a member with no remark on a lower product may be only metastable too. Members can also differ in their cell, as each one's coverage shows, and unlike surfaces in their slab's thickness and in how fully they're ended."], "members": [{"member": "bare rutile TiO₂(110)", "note": "0.9 per nm²; O bonded to the surface's Ti at 2.16 Å; the search also met a lower product of a reaction, at -2.30 eV in r²SCAN+rVV10", "r²SCAN+rVV10": -1.71, "rev-vdW-DF2": -1.39, "RPBE-D3": -1.26, "HSE06-D3": -1.7, "ωB97M-V": -1.8}, {"member": "chlorinated rutile TiO₂(110), with 2.6 terminal Cl and 2.6 bridging Cl per nm²", "note": "0.9 per nm²; O bonded to the surface's Ti at 1.95 Å, hydrogen-bonded; its class is unchecked against measurements", "r²SCAN+rVV10": -1.6, "rev-vdW-DF2": -1.26, "RPBE-D3": -1.04, "HSE06-D3": -1.61, "ωB97M-V": -1.71}, {"member": "fluorinated rutile TiO₂(110), with 5.2 terminal F and 5.2 bridging F per nm²", "note": "0.9 per nm²; no bond to the surface; counted from a metastable form of the clean slab; its class is unchecked against measurements; its own record has a doubt", "r²SCAN+rVV10": -0.57, "rev-vdW-DF2": -0.49, "RPBE-D3": -0.54, "HSE06-D3": -0.58}], "agreement": {"margin": 0.05, "all methods": {"on_each_member's_sign": {"agree": 3, "disagree": 0}, "on_each_pair's_order": {"agree": 3, "disagree": 0}}, "rev-vdW-DF2 against r²SCAN+rVV10": {"on_each_member's_sign": {"agree": 3, "disagree": 0}, "on_each_pair's_order": {"agree": 3, "disagree": 0}, "mean_difference": 0.247, "mean_absolute_difference_as_percent_of_the_mean_size": 19.1, "mean_absolute_difference_in_changes_between_members_as_percent_of_their_mean_size": 22.8}, "RPBE-D3 against r²SCAN+rVV10": {"on_each_member's_sign": {"agree": 3, "disagree": 0}, "on_each_pair's_order": {"agree": 3, "disagree": 0}, "mean_difference": 0.347, "mean_absolute_difference_as_percent_of_the_mean_size": 26.8, "mean_absolute_difference_in_changes_between_members_as_percent_of_their_mean_size": 46.5}, "HSE06-D3 against r²SCAN+rVV10": {"on_each_member's_sign": {"agree": 3, "disagree": 0}, "on_each_pair's_order": {"agree": 3, "disagree": 0}, "mean_difference": -0.00333, "mean_absolute_difference_as_percent_of_the_mean_size": 0.8, "mean_absolute_difference_in_changes_between_members_as_percent_of_their_mean_size": 1.8}, "ωB97M-V against r²SCAN+rVV10": {"on_each_member's_sign": {"agree": 2, "disagree": 0}, "on_each_pair's_order": {"agree": 1, "disagree": 0}, "mean_difference": -0.1, "mean_absolute_difference_as_percent_of_the_mean_size": 6.0, "mean_absolute_difference_in_changes_between_members_as_percent_of_their_mean_size": 18.2}}}]}